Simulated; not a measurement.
{"formula": "SrGa2Bi2", "space_group": "P2/m", "property": "plasma frequency and Fermi velocity", "method": {"name": "r²SCAN+rVV10", "program": "The DFT code and BoltzTraP2 26.3.1", "known_error": "In our tests on 28 metals, its plasma frequencies missed the measured ones by 13% in the median and were mostly too high, most of all in the magnets Fe and FeSn, at 1.7 and 2.6 times the measured."}, "caution": "Some of these results are doubtful; see the notes after them.", "values": {"plasma_frequency_eV": null, "rms_fermi_velocity_1e5_m_per_s": null, "resistivity_times_mean_free_path_1e-16_ohm_m2": null}, "structure": {"cell": {"a": 10.234, "b": 4.472, "c": 13.574, "beta": 94.51}, "sites": [["Sr", "1a", 0, 0, 0], ["Sr", "1g", 0.5, 0, 0.5], ["Sr", "2n", 0.2153, 0.5, 0.2682], ["Ga", "2m", 0.0993, 0, 0.5566], ["Ga", "2m", 0.4064, 0, 0.0494], ["Ga", "2n", 0.1876, 0.5, 0.8152], ["Ga", "2n", 0.374, 0.5, 0.7139], ["Bi", "2m", 0.0377, 0, 0.7531], ["Bi", "2m", 0.4657, 0, 0.2519], ["Bi", "2n", 0.2475, 0.5, 0.0181], ["Bi", "2n", 0.2526, 0.5, 0.522]], "relaxed_in": "r²SCAN+rVV10", "starting_structure": "a guess, made by putting other elements into another crystal's structure, and relaxing or resizing it with learned potentials"}, "ground_state": {"method": "r²SCAN+rVV10", "program": "dft", "energy_above_hull_meV_per_atom": 35, "magnetic_order": "none"}, "notes_on_the_results": {"notes": ["BoltzTraP2 interpolated the bands from 5280 irreducible k-points. The sums over the Fermi surface are at 300 K, without spin–orbit coupling. The plasma frequency is Drude's, unscreened. All electrons are taken to have one mean free path λ, which isn't calculated. Correlations that make electrons heavier are left out. The figures below failed a check, so they are only a guide, and aren't given as values.", "The plasma frequency is 0.52 eV at 13° from the normal to the bc plane, 0.42 along b and 0.22 at 13° from c, with a root mean square of 0.40. The root-mean-square velocity is 4.12 × 10⁵ m/s. On their own k-mesh, these sums have 0.011 states per eV and atom at the Fermi level.", "The resistivity times λ is 906 × 10⁻¹⁶ Ω m² at 6° from the normal to the bc plane, 1500 along b and 4300 at 6° from c, with a harmonic mean of 1500. A product of over 999 isn't given as a value, since it is only rough, and the k-mesh's noise can make it far too low.", "With under 0.02 states per eV and atom at the Fermi level the sums are unsure, since the k-meshes may miss or misjudge such small pockets of carriers.", "The remaining notes are on the crystal's structure and ground state.", "The ground state's bands, in r²SCAN+rVV10, touch or overlap only slightly, and that functional can close a real gap."]}, "run_times": {"this_property": ["r²SCAN+rVV10 single point with band energies, 15 runs (20 atoms, 48 k-points): from 23 s (bands at 44 k-points) to 5.4 min (bands at 1,320 k-points) on 16 vCPUs, summing to 38 min.", "BoltzTraP2, band interpolation and Boltzmann transport, 5 runs (20 atoms, 5 bands): from 2 s (44 irreducible k-points) to 14 s (1,900 irreducible k-points) on 4 vCPUs (AMD EPYC), summing to 23 s.", "BoltzTraP2, band interpolation and Boltzmann transport (20 atoms, 5 bands, 5,280 irreducible k-points): 66 s on 32 vCPUs (AMD EPYC).", "Together these used 11 vCPU-hours."]}}